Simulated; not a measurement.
{"material": "Pnma CaSnO₃(100) on Fm-3m PbSe(110)", "family": "junctions of semiconductors and insulators", "design": {"substrate": "PbSe", "film": "CaSnO3", "fit": 1}, "method": "One abrupt interface between two stoichiometric slabs in vacuum, at 0 K, with the film strained to the substrate. Indices are on the axes of each space group's standard setting. Each crystal was relaxed beforehand in r²SCAN+rVV10 in VASP. The learned potential PET-MAD ranked its faces and endings, and with D3 chose the arrangement, and but for magnetic metals and some other magnets set the film's thinning and inner displacements and each slab's far face, which DFT holds as they are. r²SCAN+rVV10 in our DFT code (PAW, 480 eV, dipole correction) relaxed up to 6 Å on each side of the interface, and the same atoms of each slab alone, for up to three pairs of endings. The values are those of the pair with the highest work of separation less the cost of its two cuts, which is the potential's less what the bare slabs gain in DFT. Band edges are those of the unstrained bulk crystals in HSE06, plus any spin–orbit shift, lined up by the atoms' potentials in each slab's middle, and followed to the interface along any field there. The spin–orbit shifts of PbSe are HSE06's own, on that build. They're how far the whole zone's edges move, against the mean potential, when the coupling is turned on. The spin–orbit shifts of CaSnO₃ are from r²SCAN in VASP.", "check_against_measurements": {"summary": "The valence offsets were compared with published measurements on 103 pairs, whatever face was measured, and the conduction offsets on 40, many of them derived from measured gaps. They were 0.91 and 0.93 eV off (root mean square). Half of the valence offsets were within 0.38 eV, but 19 missed by over 1 eV, and the worst by 3.9 eV. Sorted afterwards, those with a face that is said to be made neutral by a partly filled plane, or with a warning of a field, did no better than predicting no change, and those with a gap of over 6 eV were about 1.2 eV off. The work and the dipole are unchecked. About a fifth of the library was added after this comparison: most of its magnets, ordered alloys and semimetals, every crystal of over 24 atoms, and those with Pr, Nd or a noble gas.", "properties": {"valence offset": {"bar": "missed, with a mean error in a change of 0.92 eV, against a bar of 0.35 and 1.76 for predicting no change", "least_change_taken_as_resolved": "0.95 eV"}, "conduction offset": {"bar": "missed, with a mean error in a change of 0.70 eV, against a bar of 0.35 and 1.42 for predicting no change", "least_change_taken_as_resolved": "0.95 eV"}}}, "known_limit": "Our DFT code often warns that a k-mesh, which is shifted off Γ, lacks the crystal's symmetry. For 107 bulk crystals with that warning, the HSE06 gaps were within 0.1 eV of VASP's. Its effect on the slabs is untested.", "warnings": ["Nothing tests how far the two crystals would react in time, or whether this interface could be grown. Other faces, endings or oxygen contents can give very different values."], "caution": "Some of these results are doubtful; see the notes after them.", "substrate": {"formula": "PbSe", "space_group": "Fm-3m", "lattice_lengths_A": [6.145, 6.145, 6.145], "face": "(110)", "cells_in_the_ending": 1, "outer_planes_before_relaxing": "PbSe, PbSe at 2.2 Å", "on_the_relaxed_bare_face": "each element's outermost atom lies at a depth of 0.0 Å for Se and 0.0 Å for Pb", "hse06_gap_eV": 0.15, "r2scan_rvv10_gap_without_spin_orbit_coupling_eV": 0.57, "spin_orbit_coupling_included": true, "bare_ionisation_energy_eV": 4.62, "bare_electron_affinity_eV": 4.47}, "film": {"formula": "CaSnO3", "space_group": "Pnma", "lattice_lengths_A": [5.683, 7.885, 5.51], "face": "(100)", "cells_in_the_ending": 1, "outer_planes_before_relaxing": "O₂, CaO at 0.9 Å, Sn₂O at 1.2 Å, Ca at 1.4 Å", "on_the_relaxed_bare_face": "each element's outermost atom lies at a depth of 0.0 Å for O, 0.4 Å for Ca and 0.9 Å for Sn", "note": "The lattice lengths are the unstrained crystal's, and the bare levels the strained film's.", "hse06_gap_eV": 4.21, "r2scan_rvv10_gap_without_spin_orbit_coupling_eV": 3.25, "spin_orbit_coupling_included": true, "bare_ionisation_energy_eV": 8.34, "bare_electron_affinity_eV": 4.13}, "fit": "2 cells of CaSnO₃(100) on 3 of PbSe(110), with [010] along [1-1-2], in 80.1 Å² and 206 atoms; the film is strained by −3.4% and −4.6% in the plane and +3.0% along its normal", "values": {"valence_offset_eV": -3.17, "conduction_offset_eV": 0.89, "work_of_separation_J_per_m2": 0.76, "shortest_distance_across_A": 2.3, "interface_dipole_eV": 0.55, "alignment": "straddling (type I), with the lower conduction edge in PbSe and the higher valence edge in PbSe"}, "standard_errors": {}, "definitions": {"valence_offset_eV": "The film's valence edge less the substrate's.", "conduction_offset_eV": "The film's conduction edge less the substrate's.", "work_of_separation_J_per_m2": "The energy to part the interface into two relaxed slabs, with the film still strained.", "shortest_distance_across_A": "The shortest distance between an atom of the substrate and one of the film.", "interface_dipole_eV": "How far joining raises the film's levels against the substrate's, from where a common vacuum level puts them."}, "search": ["the learned potential PET-MAD, with D3's dispersion, relaxed 32 placings, and has a work of separation of 0.81 J/m² for this one", "PbSe ends, before relaxing and in one cell of its face, in PbSe, PbSe at 2.2 Å", "CaSnO₃ ends, before relaxing and in one cell of its face, in O₂, CaO at 0.9 Å, Sn₂O at 1.2 Å, Ca at 1.4 Å"], "other_endings": [], "bonding": "shortest distance across 2.30 Å (O–Pb, the film's atom first); contacts within 1.17 times their covalent radii and 0.7 Å of both atoms' shortest: O–Pb 3.7 per nm² at 2.30–2.36 Å, Sn–Se 2.5 per nm² at 2.69–2.86 Å, Ca–Se 2.5 per nm² at 2.98–3.05 Å", "structure": {"cell_A": [[4.345, 6.145, 0.0], [-8.69, 6.145, 0.0], [0.0, 0.0, 57.6]], "symbols": "Pb Se Pb Se Pb Se Pb Se Pb Se Pb Se Pb Se Pb Se Pb Se Pb Se Pb Se Pb Se Pb Se Pb Se Pb Se Pb Se Pb Se Pb Se Pb Se Pb Se Pb Se Pb Se Pb Se Pb Se Pb Se Pb Se Pb Se Pb Se Pb Se Pb Se Pb Se Pb Se Pb Se O O Ca O Sn Sn O Ca O O O O Ca O Sn Sn O Ca O O O O Ca O Sn Sn O Ca O O O O Ca O Sn Sn O Ca O O O O Ca O Sn Sn O Ca O O O O Ca O Sn Sn O Ca O O O O Ca O Sn Sn O Ca O O O O Ca O Sn Sn O Ca O O O O Ca O Sn Sn O Ca O O O O Ca O Sn Sn O Ca O O O O Ca O Sn Sn O Ca O O O O Ca O Sn Sn O Ca O O O O Ca O Sn Sn O Ca O O O O Ca O Sn Sn O Ca O O", "substrate_atoms": 66, "positions_from_the_learned_potential_A": [[-4.34, 6.34, 7.22], [-4.35, 9.13, 7.18], [-2.18, 9.23, 9.12], [-2.17, 6.14, 9.15], [-4.34, 6.17, 11.53], [-4.34, 9.18, 11.53], [-2.17, 9.22, 13.61], [-2.17, 6.14, 13.61], [-4.35, 6.14, 15.79], [-4.35, 9.22, 15.79], [-2.17, 9.22, 17.96], [-2.17, 6.14, 17.96], [-4.35, 6.14, 20.13], [-4.35, 9.22, 20.13], [-2.17, 9.22, 22.3], [-2.17, 6.14, 22.3], [-4.31, 6.07, 24.57], [-4.15, 9.21, 24.48], [-2.33, 9.24, 26.8], [-2.16, 6.14, 26.64], [-4.16, 6.45, 29.22], [-4.55, 9.39, 28.7], [0.0, 0.2, 7.22], [-0.0, 2.99, 7.18], [2.17, 3.08, 9.12], [-6.52, 6.14, 9.15], [0.0, 0.03, 11.53], [0.0, 3.04, 11.53], [2.17, 3.07, 13.61], [-6.52, 6.14, 13.61], [0.0, 0.0, 15.79], [0.0, 3.07, 15.79], [2.17, 3.07, 17.96], [-6.52, 6.14, 17.96], [0.0, 0.0, 20.13], [0.0, 3.07, 20.13], [2.17, 3.07, 22.3], [-6.52, 6.14, 22.3], [-8.63, 6.19, 24.47], [-0.05, 3.07, 24.35], [-6.51, 9.19, 26.52], [-6.56, 6.15, 26.72], [-0.08, 0.12, 28.67], [0.01, 2.97, 28.29], [0.0, 6.34, 7.22], [-0.0, 9.13, 7.18], [-2.18, 3.08, 9.12], [2.17, 6.14, 9.15], [0.0, 6.17, 11.53], [0.0, 9.18, 11.53], [-2.17, 3.07, 13.61], [2.17, 6.14, 13.61], [0.0, 6.14, 15.79], [-4.35, 3.07, 15.79], [-2.17, 3.07, 17.96], [2.17, 6.14, 17.96], [0.0, 6.14, 20.13], [-4.35, 3.07, 20.13], [-2.17, 3.07, 22.3], [2.17, 6.14, 22.3], [-0.1, 6.16, 24.5], [-0.03, 9.21, 24.37], [-2.46, 3.07, 26.98], [2.13, 6.16, 26.77], [0.09, 5.66, 28.87], [0.41, 8.76, 29.58], [-2.56, 2.91, 50.42], [-0.26, 6.16, 50.42], [-0.62, 3.98, 50.05], [3.16, 5.91, 49.91], [2.64, 4.01, 49.5], [0.44, 0.9, 49.5], [-3.07, 5.71, 50.2], [1.43, 7.14, 49.31], [-0.64, 2.23, 48.34], [1.02, 4.58, 48.34], [-3.34, 3.22, 47.67], [-0.81, 6.79, 47.67], [1.39, 2.55, 46.9], [1.98, 6.75, 46.93], [0.42, 5.55, 46.61], [-1.76, 2.47, 46.61], [-1.16, 4.36, 46.35], [-0.61, 8.57, 46.2], [-0.19, 1.88, 45.41], [1.5, 4.27, 45.41], [-2.83, 2.72, 44.84], [-0.17, 6.47, 44.84], [-0.59, 3.95, 44.06], [3.18, 5.9, 43.94], [2.59, 4.01, 43.67], [0.42, 0.94, 43.67], [-2.34, 5.2, 43.41], [1.43, 7.14, 43.29], [-0.68, 2.22, 42.5], [1.01, 4.62, 42.5], [-3.33, 3.08, 41.91], [-0.68, 6.83, 41.92], [1.43, 2.53, 41.13], [2.0, 6.73, 41.01], [0.42, 5.55, 40.74], [-1.75, 2.47, 40.75], [-1.16, 4.36, 40.48], [-0.59, 8.56, 40.36], [-0.17, 1.87, 39.58], [1.52, 4.26, 39.58], [-2.83, 2.72, 38.99], [-0.17, 6.47, 38.99], [-0.59, 3.95, 38.2], [3.18, 5.9, 38.08], [2.59, 4.01, 37.82], [0.42, 0.94, 37.82], [-2.34, 5.2, 37.56], [1.43, 7.14, 37.43], [-0.68, 2.22, 36.65], [1.01, 4.62, 36.65], [-3.32, 3.09, 36.05], [-0.67, 6.83, 36.04], [1.43, 2.55, 35.33], [2.01, 6.73, 35.06], [0.42, 5.55, 34.88], [-1.75, 2.49, 34.89], [-1.13, 4.35, 34.54], [-0.56, 8.6, 34.53], [-0.14, 1.75, 33.84], [1.6, 4.29, 33.71], [-2.82, 2.76, 33.09], [-0.15, 6.48, 33.07], [-0.63, 3.95, 32.21], [3.74, 5.51, 31.51], [2.54, 3.95, 31.94], [0.51, 1.01, 32.09], [-2.32, 5.2, 31.47], [1.68, 7.09, 31.65], [-0.78, 2.02, 31.06], [1.1, 4.92, 30.92], [-6.9, 5.99, 50.42], [-4.61, 9.23, 50.42], [-4.96, 7.05, 50.05], [-1.18, 8.98, 49.91], [-1.71, 7.08, 49.5], [-3.91, 3.97, 49.5], [1.28, 2.63, 50.2], [-2.92, 10.21, 49.31], [-4.98, 5.3, 48.34], [-3.32, 7.65, 48.34], [-7.68, 6.29, 47.67], [-5.16, 9.86, 47.67], [-2.95, 5.62, 46.9], [-2.37, 9.82, 46.93], [-3.92, 8.62, 46.61], [-6.1, 5.54, 46.61], [-5.5, 7.43, 46.35], [3.74, 5.5, 46.2], [-4.54, 4.95, 45.41], [-2.84, 7.35, 45.41], [-7.17, 5.79, 44.84], [-4.52, 9.54, 44.84], [-4.93, 7.03, 44.06], [-1.16, 8.97, 43.94], [-1.75, 7.08, 43.67], [-3.93, 4.01, 43.67], [-6.69, 8.27, 43.41], [-2.92, 10.21, 43.29], [-5.03, 5.3, 42.5], [-3.33, 7.69, 42.5], [-7.68, 6.16, 41.91], [-5.02, 9.9, 41.92], [-2.92, 5.6, 41.13], [-2.34, 9.8, 41.01], [-3.93, 8.62, 40.74], [-6.1, 5.55, 40.75], [-5.51, 7.43, 40.48], [3.76, 5.49, 40.36], [-4.52, 4.94, 39.58], [-2.82, 7.33, 39.58], [-7.17, 5.79, 38.99], [-4.52, 9.54, 38.99], [-4.93, 7.03, 38.2], [-1.16, 8.97, 38.08], [-1.75, 7.08, 37.82], [-3.93, 4.01, 37.82], [-6.69, 8.27, 37.56], [-2.92, 10.21, 37.43], [-5.03, 5.3, 36.65], [-3.33, 7.69, 36.65], [-7.67, 6.13, 36.07], [-5.04, 9.9, 36.05], [-2.91, 5.56, 35.32], [-2.36, 9.81, 35.14], [-3.93, 8.61, 34.91], [-6.08, 5.54, 34.9], [-5.54, 7.45, 34.64], [3.8, 5.44, 34.55], [-4.48, 4.93, 33.73], [-2.83, 7.26, 33.83], [-7.15, 5.77, 33.13], [-4.52, 9.49, 33.09], [-4.92, 7.01, 32.44], [-1.22, 8.97, 32.33], [-1.83, 7.07, 32.1], [-3.98, 4.04, 31.89], [-6.57, 8.2, 31.49], [-2.91, 10.13, 31.42], [-5.28, 5.32, 30.94], [-3.28, 7.75, 30.93]], "relaxed_positions_A": [[-4.34, 6.34, 7.22], [-4.35, 9.13, 7.18], [-2.18, 9.23, 9.12], [-2.17, 6.14, 9.15], [-4.34, 6.17, 11.53], [-4.34, 9.18, 11.53], [-2.17, 9.22, 13.61], [-2.17, 6.14, 13.61], [-4.35, 6.14, 15.79], [-4.35, 9.22, 15.79], [-2.17, 9.22, 17.96], [-2.17, 6.14, 17.96], [-4.35, 6.14, 20.13], [-4.35, 9.22, 20.13], [-2.17, 9.22, 22.3], [-2.17, 6.14, 22.3], [-4.3, 6.13, 24.51], [-4.19, 9.22, 24.49], [-2.15, 9.22, 26.56], [-2.17, 6.16, 26.59], [-4.2, 6.56, 29.17], [-4.86, 9.58, 29.17], [0.0, 0.2, 7.22], [-0.0, 2.99, 7.18], [2.17, 3.08, 9.12], [-6.52, 6.14, 9.15], [0.0, 0.03, 11.53], [0.0, 3.04, 11.53], [2.17, 3.07, 13.61], [-6.52, 6.14, 13.61], [0.0, 0.0, 15.79], [0.0, 3.07, 15.79], [2.17, 3.07, 17.96], [-6.52, 6.14, 17.96], [0.0, 0.0, 20.13], [0.0, 3.07, 20.13], [2.17, 3.07, 22.3], [-6.52, 6.14, 22.3], [-8.64, 6.2, 24.44], [-0.01, 3.08, 24.42], [-6.51, 9.23, 26.62], [-6.56, 6.12, 26.71], [-0.02, 0.17, 28.64], [-0.01, 3.02, 28.31], [0.0, 6.34, 7.22], [-0.0, 9.13, 7.18], [-2.18, 3.08, 9.12], [2.17, 6.14, 9.15], [0.0, 6.17, 11.53], [0.0, 9.18, 11.53], [-2.17, 3.07, 13.61], [2.17, 6.14, 13.61], [0.0, 6.14, 15.79], [-4.35, 3.07, 15.79], [-2.17, 3.07, 17.96], [2.17, 6.14, 17.96], [0.0, 6.14, 20.13], [-4.35, 3.07, 20.13], [-2.17, 3.07, 22.3], [2.17, 6.14, 22.3], [-0.07, 6.1, 24.47], [-0.13, 9.22, 24.48], [-2.41, 3.11, 26.93], [2.17, 6.17, 26.77], [0.07, 5.72, 28.85], [0.47, 8.79, 29.51], [-2.52, 2.89, 50.34], [-0.23, 6.14, 50.34], [-0.58, 3.96, 49.97], [3.2, 5.89, 49.83], [2.68, 3.99, 49.42], [0.48, 0.87, 49.42], [-3.03, 5.69, 50.12], [1.47, 7.12, 49.23], [-0.6, 2.2, 48.26], [1.06, 4.55, 48.26], [-3.3, 3.2, 47.6], [-0.77, 6.77, 47.6], [1.43, 2.53, 46.83], [2.02, 6.73, 46.85], [0.46, 5.53, 46.54], [-1.72, 2.45, 46.54], [-1.12, 4.34, 46.27], [-0.57, 8.55, 46.12], [-0.15, 1.85, 45.33], [1.54, 4.25, 45.33], [-2.79, 2.7, 44.76], [-0.13, 6.45, 44.76], [-0.55, 3.93, 43.98], [3.22, 5.87, 43.86], [2.63, 3.99, 43.6], [0.46, 0.92, 43.6], [-2.3, 5.17, 43.33], [1.47, 7.12, 43.21], [-0.64, 2.2, 42.43], [1.05, 4.6, 42.43], [-3.29, 3.06, 41.84], [-0.64, 6.81, 41.84], [1.47, 2.51, 41.06], [2.04, 6.71, 40.93], [0.46, 5.52, 40.67], [-1.71, 2.45, 40.67], [-1.12, 4.34, 40.41], [-0.55, 8.54, 40.29], [-0.13, 1.84, 39.5], [1.56, 4.23, 39.5], [-2.79, 2.7, 38.91], [-0.13, 6.45, 38.91], [-0.55, 3.93, 38.13], [3.22, 5.87, 38.01], [2.63, 3.99, 37.74], [0.46, 0.92, 37.74], [-2.3, 5.17, 37.48], [1.47, 7.12, 37.36], [-0.64, 2.2, 36.58], [1.05, 4.6, 36.57], [-3.28, 3.06, 36.0], [-0.61, 6.81, 35.99], [1.48, 2.55, 35.24], [2.05, 6.7, 35.01], [0.47, 5.52, 34.79], [-1.71, 2.47, 34.82], [-1.11, 4.35, 34.5], [-0.51, 8.58, 34.45], [-0.1, 1.75, 33.82], [1.61, 4.24, 33.58], [-2.79, 2.76, 33.05], [-0.12, 6.49, 33.03], [-0.56, 3.97, 32.17], [3.55, 5.67, 31.9], [2.59, 3.92, 31.71], [0.52, 1.03, 32.07], [-2.27, 5.19, 31.43], [1.71, 7.09, 31.61], [-0.75, 2.06, 31.02], [1.08, 4.96, 30.84], [-6.86, 5.96, 50.34], [-4.57, 9.21, 50.34], [-4.92, 7.03, 49.97], [-1.14, 8.96, 49.83], [-1.67, 7.06, 49.42], [-3.87, 3.95, 49.42], [1.32, 2.61, 50.12], [-2.88, 10.19, 49.23], [-4.94, 5.28, 48.26], [-3.28, 7.63, 48.26], [-7.65, 6.27, 47.6], [-5.12, 9.84, 47.6], [-2.91, 5.6, 46.83], [-2.33, 9.8, 46.85], [-3.88, 8.6, 46.54], [-6.06, 5.52, 46.54], [-5.46, 7.41, 46.27], [3.78, 5.48, 46.12], [-4.5, 4.93, 45.33], [-2.8, 7.32, 45.33], [-7.13, 5.77, 44.76], [-4.48, 9.52, 44.76], [-4.89, 7.0, 43.98], [-1.12, 8.95, 43.86], [-1.71, 7.06, 43.6], [-3.89, 3.99, 43.6], [-6.65, 8.25, 43.33], [-2.88, 10.19, 43.21], [-4.99, 5.28, 42.43], [-3.29, 7.67, 42.43], [-7.64, 6.13, 41.84], [-4.98, 9.88, 41.84], [-2.88, 5.58, 41.06], [-2.3, 9.78, 40.93], [-3.89, 8.6, 40.67], [-6.06, 5.52, 40.67], [-5.47, 7.41, 40.41], [3.8, 5.47, 40.29], [-4.48, 4.92, 39.5], [-2.79, 7.31, 39.5], [-7.13, 5.77, 38.91], [-4.48, 9.52, 38.91], [-4.89, 7.0, 38.13], [-1.12, 8.95, 38.01], [-1.71, 7.06, 37.74], [-3.89, 3.99, 37.74], [-6.65, 8.25, 37.48], [-2.88, 10.19, 37.36], [-4.99, 5.28, 36.58], [-3.29, 7.67, 36.57], [-7.65, 6.09, 36.0], [-5.0, 9.89, 35.97], [-2.88, 5.55, 35.24], [-2.31, 9.78, 35.09], [-3.9, 8.6, 34.82], [-6.06, 5.52, 34.83], [-5.49, 7.42, 34.6], [3.8, 5.4, 34.36], [-4.44, 4.92, 33.67], [-2.78, 7.25, 33.77], [-7.1, 5.75, 33.06], [-4.49, 9.44, 33.0], [-4.87, 7.01, 32.39], [-1.16, 8.96, 32.26], [-1.78, 7.06, 32.04], [-3.93, 4.04, 31.81], [-6.56, 8.14, 31.48], [-2.85, 10.13, 31.39], [-5.22, 5.34, 30.87], [-3.21, 7.75, 30.87]], "largest_force_eV_per_A": 0.09}, "notes_on_the_results": {"warnings": ["Spin–orbit coupling may close or invert PbSe's gap, so its edges may be out by a few tenths of an eV.", "In the slab of CaSnO₃, the elements' potentials have shifted from the bulk's by amounts that differ by 0.43 eV, and their mean places its edges.", "Alone, the slab of CaSnO₃ has rearranged, moving an atom of O by 1.2 Å. Its bare levels are that slab's, and the work is measured against it.", "The comparison with measurements had no search of the whole zone, and took every spin–orbit shift from r²SCAN, so it doesn't test how the edges of PbSe are found here."]}, "run_times": ["structure search with the learned potential PET-MAD and D3 (206 atoms): 461 s on 16 vCPUs (Intel Xeon).", "r²SCAN+rVV10 potentials and edges of a bulk crystal in our DFT code, 2 runs (2 to 20 atoms): 4 to 6 s each on 16 vCPUs (AMD EPYC).", "HSE06 band edges of a bulk crystal in our DFT code (2 atoms): 6 s on 16 vCPUs (AMD EPYC).", "HSE06 band edges of a bulk crystal in our DFT code (20 atoms): 8 s on 60 vCPUs (AMD EPYC).", "r²SCAN+rVV10 relaxation of a slab in our DFT code, 3 runs (66 to 206 atoms): 46 to 1,665 s each on 16 vCPUs (AMD EPYC, Intel Xeon).", "r²SCAN+rVV10 single point of a slab in our DFT code, 3 runs (66 to 206 atoms): 72 to 416 s each on 16 vCPUs (Intel Xeon).", "HSE06 band edges of PbSe, at listed points and over the zone, in our DFT code (2 atoms): 9 s on 16 vCPUs (Intel Xeon).", "HSE06 band edges of PbSe over the zone, without and with spin–orbit coupling, each started from r²SCAN, in our DFT code (2 atoms): 41 s on 16 vCPUs (Intel Xeon).", "HSE06 band edges of CaSnO₃, at listed points and over the zone, in our DFT code (20 atoms): 18 s on 16 vCPUs (Intel Xeon)."]}